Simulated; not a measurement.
{"material": "Cmcm BaZnOS(110) on I4₁/amd ScVO₄(100)", "family": "junctions of semiconductors and insulators", "design": {"substrate": "ScVO4", "film": "BaZnOS", "fit": 1}, "method": "One abrupt interface between two stoichiometric slabs in vacuum, at 0 K, with the film strained to the substrate. Indices are on the axes of each space group's standard setting. Each crystal was relaxed beforehand in r²SCAN+rVV10 in VASP. The learned potential PET-MAD ranked its faces and endings, and with D3 chose the arrangement, and but for magnetic metals and some other magnets set the film's thinning and inner displacements and each slab's far face, which DFT holds as they are. r²SCAN+rVV10 in our DFT code (PAW, 480 eV, dipole correction) relaxed up to 6 Å on each side of the interface, and the same atoms of each slab alone, for up to three pairs of endings. The values are those of the pair with the highest work of separation less the cost of its two cuts, which is the potential's less what the bare slabs gain in DFT. Band edges are those of the unstrained bulk crystals in HSE06, plus any spin–orbit shift from r²SCAN in VASP, lined up by the atoms' potentials in each slab's middle, and followed to the interface along any field there.", "check_against_measurements": {"summary": "The valence offsets were compared with published measurements on 103 pairs, whatever face was measured, and the conduction offsets on 40, many of them derived from measured gaps. They were 0.91 and 0.93 eV off (root mean square). Half of the valence offsets were within 0.38 eV, but 19 missed by over 1 eV, and the worst by 3.9 eV. Sorted afterwards, those with a face that is said to be made neutral by a partly filled plane, or with a warning of a field, did no better than predicting no change, and those with a gap of over 6 eV were about 1.2 eV off. The work and the dipole are unchecked. About a fifth of the library was added after this comparison: most of its magnets, ordered alloys and semimetals, every crystal of over 24 atoms, and those with Pr, Nd or a noble gas.", "properties": {"valence offset": {"bar": "missed, with a mean error in a change of 0.92 eV, against a bar of 0.35 and 1.76 for predicting no change", "least_change_taken_as_resolved": "0.95 eV"}, "conduction offset": {"bar": "missed, with a mean error in a change of 0.70 eV, against a bar of 0.35 and 1.42 for predicting no change", "least_change_taken_as_resolved": "0.95 eV"}}}, "known_limit": "Our DFT code often warns that a k-mesh, which is shifted off Γ, lacks the crystal's symmetry. For 107 bulk crystals with that warning, the HSE06 gaps were within 0.1 eV of VASP's. Its effect on the slabs is untested.", "warnings": ["Nothing tests how far the two crystals would react in time, or whether this interface could be grown. Other faces, endings or oxygen contents can give very different values."], "substrate": {"formula": "ScVO4", "space_group": "I4_1/amd", "lattice_lengths_A": [6.775, 6.775, 6.118], "face": "(100)", "cells_in_the_ending": 1, "outer_planes_before_relaxing": "O₂, Sc₂V₂O₄ at 1.3 Å, O₂ at 2.6 Å", "on_the_relaxed_bare_face": "each element's outermost atom lies at a depth of 0.0 Å for O, 1.2 Å for V and 1.3 Å for Sc", "hse06_gap_eV": 4.14, "r2scan_rvv10_gap_without_spin_orbit_coupling_eV": 2.99, "spin_orbit_coupling_included": false, "bare_ionisation_energy_eV": 8.79, "bare_electron_affinity_eV": 4.65}, "film": {"formula": "BaZnOS", "space_group": "Cmcm", "lattice_lengths_A": [3.932, 12.838, 6.094], "face": "(110)", "cells_in_the_ending": 1, "outer_planes_before_relaxing": "Zn, O₂ at 0.4 Å, Zn at 0.7 Å, S at 1.5 Å", "on_the_relaxed_bare_face": "each element's outermost atom lies at a depth of 0.0 Å for Zn, 0.3 Å for O, 1.1 Å for S and 1.5 Å for Ba", "note": "The lattice lengths are the unstrained crystal's, and the bare levels the strained film's.", "hse06_gap_eV": 3.38, "r2scan_rvv10_gap_without_spin_orbit_coupling_eV": 2.62, "spin_orbit_coupling_included": true, "bare_ionisation_energy_eV": 5.29, "bare_electron_affinity_eV": 1.91}, "fit": "1 cell of BaZnOS(110) on 1 of ScVO₄(100), with [001] along [001], in 41.4 Å² and 112 atoms; the film is strained by +0.9% and +0.4% in the plane and −0.2% along its normal", "values": {"valence_offset_eV": 2.68, "conduction_offset_eV": 1.92, "work_of_separation_J_per_m2": 1.0, "shortest_distance_across_A": 2.01, "interface_dipole_eV": -0.82, "alignment": "staggered (type II), with the lower conduction edge in ScVO₄ and the higher valence edge in BaZnOS"}, "standard_errors": {}, "definitions": {"valence_offset_eV": "The film's valence edge less the substrate's.", "conduction_offset_eV": "The film's conduction edge less the substrate's.", "work_of_separation_J_per_m2": "The energy to part the interface into two relaxed slabs, with the film still strained.", "shortest_distance_across_A": "The shortest distance between an atom of the substrate and one of the film.", "interface_dipole_eV": "How far joining raises the film's levels against the substrate's, from where a common vacuum level puts them."}, "search": ["the learned potential PET-MAD, with D3's dispersion, relaxed 30 placings of 3 pairs of endings, and has a work of separation of 1.03 J/m² for this one", "ScVO₄ ends, before relaxing and in one cell of its face, in O₂, Sc₂V₂O₄ at 1.3 Å, O₂ at 2.6 Å", "BaZnOS ends, before relaxing and in one cell of its face, in Zn, O₂ at 0.4 Å, Zn at 0.7 Å, S at 1.5 Å"], "other_endings": ["in the same DFT with BaZnOS ending in S, Ba at 0.3 Å, Ba at 1.1 Å, S at 1.5 Å, which ranks 0.29 J/m² behind: valence offset +2.80 eV, conduction offset +2.04 eV, dipole −0.82 eV and work of separation 0.71 J/m², with a bare ionisation energy of 5.17 eV for BaZnOS and Ba–O nearest across (its joined cell's furthest atom, of S, moved 0.34 Å)", "in the same DFT with BaZnOS ending in Ba, S at 0.3 Å, Zn at 1.1 Å, O₂ at 1.5 Å, which ranks 0.29 J/m² behind: valence offset +2.58 eV, conduction offset +1.82 eV, dipole −1.57 eV and work of separation 0.79 J/m², with a bare ionisation energy of 4.64 eV for BaZnOS and Ba–O nearest across (its joined cell's furthest atom, of O, moved 0.37 Å)"], "bonding": "shortest distance across 2.01 Å (Zn–O, the film's atom first); contacts within 1.17 times their covalent radii and 0.7 Å of both atoms' shortest: Zn–O 4.8 per nm² at 2.01–2.08 Å, O–Sc 2.4 per nm² at 2.02 Å, Ba–O 2.4 per nm² at 2.95 Å", "structure": {"cell_A": [[6.118, 0.0, 0.0], [0.0, 6.775, 0.0], [0.0, 0.0, 51.84]], "symbols": "O O Sc Sc V V O O O O O O O O Sc Sc V V O O O O O O O O Sc Sc V V O O O O O O O O Sc Sc V V O O O O O O O O Sc Sc V V O O O O O O O O Sc Sc V V O O O O O O S Ba Ba S Zn O O Zn S Ba Ba S Zn O O Zn S Ba Ba S Zn O O Zn S Ba Ba S Zn O O Zn S Ba Ba S Zn O O Zn", "substrate_atoms": 72, "positions_from_the_learned_potential_A": [[4.9, 3.38, 6.75], [5.81, 6.77, 6.75], [1.47, 6.77, 8.07], [3.13, 3.38, 8.07], [6.1, 3.39, 7.9], [4.61, 6.77, 7.9], [1.12, 2.09, 7.85], [3.47, 1.29, 7.85], [1.12, 4.68, 7.84], [3.47, 5.48, 7.85], [5.66, 6.77, 9.28], [5.05, 3.39, 9.28], [1.95, 6.77, 10.07], [2.64, 3.39, 10.07], [4.61, 3.39, 11.34], [6.1, 6.77, 11.34], [3.06, 6.77, 11.37], [1.53, 3.39, 11.37], [4.15, 5.47, 11.37], [0.44, 4.69, 11.37], [4.15, 1.31, 11.37], [0.44, 2.08, 11.37], [2.62, 3.39, 12.67], [1.97, 0.0, 12.67], [5.02, 3.39, 13.44], [5.68, 0.0, 13.44], [1.53, 0.0, 14.74], [3.06, 3.39, 14.74], [0.0, 3.39, 14.74], [4.59, 0.0, 14.74], [1.09, 2.08, 14.74], [3.5, 1.31, 14.74], [1.09, 4.7, 14.74], [3.5, 5.47, 14.74], [5.68, 0.0, 16.05], [5.02, 3.39, 16.05], [1.97, 0.0, 16.82], [2.62, 3.39, 16.82], [4.59, 3.39, 18.13], [0.0, 0.0, 18.13], [3.06, 0.0, 18.13], [1.53, 3.39, 18.13], [4.15, 5.47, 18.13], [0.44, 4.7, 18.13], [4.15, 1.31, 18.13], [0.44, 2.08, 18.13], [2.62, 3.39, 19.44], [1.97, 0.0, 19.44], [5.02, 3.39, 20.21], [5.68, 0.0, 20.21], [1.5, 0.01, 21.43], [3.01, 3.38, 21.51], [6.09, 3.39, 21.51], [4.57, 0.0, 21.53], [1.06, 2.09, 21.51], [3.49, 1.31, 21.45], [1.04, 4.7, 21.55], [3.49, 5.45, 21.5], [5.58, 0.03, 22.9], [4.92, 3.33, 22.79], [2.09, 0.09, 23.44], [2.52, 3.38, 23.67], [4.43, 3.42, 24.71], [5.88, 6.7, 25.17], [2.91, 6.76, 24.87], [1.36, 3.34, 24.97], [4.04, 5.48, 24.92], [0.15, 4.57, 24.95], [3.95, 1.38, 25.25], [0.31, 1.99, 24.98], [2.34, 3.43, 26.3], [1.7, 6.38, 25.96], [1.41, 3.75, 45.09], [4.47, 4.26, 44.51], [1.41, 0.43, 43.85], [4.47, 1.17, 43.76], [1.42, 4.01, 42.84], [2.96, 5.16, 42.36], [5.98, 5.16, 42.36], [4.47, 6.42, 42.03], [1.41, 2.21, 41.29], [4.47, 3.23, 40.92], [1.41, 5.89, 40.13], [4.47, 0.19, 39.79], [1.42, 2.78, 39.03], [2.95, 3.98, 38.66], [6.0, 3.98, 38.66], [4.47, 5.18, 38.29], [1.41, 1.02, 37.51], [4.47, 2.07, 37.19], [1.42, 4.73, 36.38], [4.48, 5.77, 36.05], [1.42, 1.61, 35.28], [2.95, 2.82, 34.91], [6.0, 2.82, 34.91], [4.47, 4.02, 34.54], [1.41, 6.63, 33.76], [4.47, 0.91, 33.44], [1.42, 3.56, 32.63], [4.48, 4.61, 32.3], [1.43, 0.51, 31.49], [2.96, 1.72, 31.27], [6.02, 1.69, 31.21], [4.51, 2.82, 30.74], [1.34, 5.48, 30.04], [4.42, 6.39, 29.73], [1.49, 2.69, 28.85], [4.62, 3.48, 28.48], [1.29, 6.39, 27.92], [2.81, 0.74, 28.17], [5.68, 0.21, 27.21], [4.27, 1.56, 27.3]], "relaxed_positions_A": [[4.9, 3.38, 6.75], [5.81, 6.77, 6.75], [1.47, 6.77, 8.07], [3.13, 3.38, 8.07], [6.1, 3.39, 7.9], [4.61, 6.77, 7.9], [1.12, 2.09, 7.85], [3.47, 1.29, 7.85], [1.12, 4.68, 7.84], [3.47, 5.48, 7.85], [5.66, 6.77, 9.28], [5.05, 3.39, 9.28], [1.95, 6.77, 10.07], [2.64, 3.39, 10.07], [4.61, 3.39, 11.34], [6.1, 6.77, 11.34], [3.06, 6.77, 11.37], [1.53, 3.39, 11.37], [4.15, 5.47, 11.37], [0.44, 4.69, 11.37], [4.15, 1.31, 11.37], [0.44, 2.08, 11.37], [2.62, 3.39, 12.67], [1.97, 0.0, 12.67], [5.02, 3.39, 13.44], [5.68, 0.0, 13.44], [1.53, 0.0, 14.74], [3.06, 3.39, 14.74], [0.0, 3.39, 14.74], [4.59, 0.0, 14.74], [1.09, 2.08, 14.74], [3.5, 1.31, 14.74], [1.09, 4.7, 14.74], [3.5, 5.47, 14.74], [5.68, 0.0, 16.05], [5.02, 3.39, 16.05], [1.97, 0.0, 16.82], [2.62, 3.39, 16.82], [4.59, 3.39, 18.13], [0.0, 0.0, 18.13], [3.06, 0.0, 18.13], [1.53, 3.39, 18.13], [4.15, 5.47, 18.13], [0.44, 4.7, 18.13], [4.15, 1.31, 18.13], [0.44, 2.08, 18.13], [2.62, 3.39, 19.44], [1.97, 0.0, 19.44], [5.02, 3.39, 20.21], [5.68, 0.0, 20.21], [1.48, 0.0, 21.45], [3.0, 3.38, 21.52], [6.07, 3.38, 21.54], [4.58, -0.0, 21.53], [1.06, 2.1, 21.5], [3.51, 1.32, 21.45], [1.02, 4.7, 21.53], [3.49, 5.45, 21.49], [5.64, 0.01, 22.86], [4.91, 3.33, 22.82], [2.16, 0.11, 23.41], [2.45, 3.46, 23.61], [4.25, 3.51, 24.76], [5.89, 6.62, 25.2], [2.9, 6.84, 24.88], [1.36, 3.3, 24.96], [4.04, 5.58, 24.85], [0.02, 4.4, 25.1], [4.05, 1.41, 25.22], [0.67, 1.78, 25.01], [2.5, 3.45, 26.19], [1.72, 6.2, 25.91], [1.46, 3.76, 45.07], [4.52, 4.28, 44.49], [1.46, 0.44, 43.82], [4.52, 1.19, 43.73], [1.46, 4.02, 42.81], [3.01, 5.18, 42.33], [6.03, 5.18, 42.33], [4.52, 6.43, 42.01], [1.46, 2.23, 41.27], [4.52, 3.24, 40.89], [1.46, 5.91, 40.11], [4.52, 0.2, 39.76], [1.46, 2.79, 39.0], [2.99, 4.0, 38.63], [6.05, 4.0, 38.63], [4.52, 5.2, 38.26], [1.46, 1.04, 37.49], [4.52, 2.08, 37.16], [1.46, 4.74, 36.35], [4.52, 5.79, 36.03], [1.46, 1.63, 35.25], [2.99, 2.83, 34.88], [6.05, 2.83, 34.88], [4.52, 4.03, 34.51], [1.46, 6.65, 33.74], [4.52, 0.92, 33.41], [1.46, 3.58, 32.6], [4.52, 4.63, 32.28], [1.48, 0.52, 31.49], [3.0, 1.74, 31.17], [6.07, 1.7, 31.14], [4.56, 2.86, 30.72], [1.39, 5.51, 30.0], [4.45, 6.42, 29.71], [1.58, 2.67, 28.88], [4.71, 3.5, 28.44], [1.35, 6.39, 27.88], [2.86, 0.75, 28.04], [5.71, 0.18, 27.18], [4.35, 1.6, 27.27]], "largest_force_eV_per_A": 0.066}, "run_times": ["structure search with the learned potential PET-MAD and D3 (112 atoms): 247 s on 16 vCPUs (AMD EPYC).", "r²SCAN+rVV10 potentials and edges of a bulk crystal in our DFT code, 2 runs (8 to 12 atoms): 7 s each on 16 vCPUs (AMD EPYC, Intel Xeon).", "HSE06 band edges of a bulk crystal in our DFT code, 2 runs (8 to 12 atoms): 10 s each on 16 vCPUs (AMD EPYC).", "r²SCAN+rVV10 relaxation of a slab in our DFT code, 7 runs (40 to 112 atoms): 29 to 571 s each on 16 vCPUs (AMD EPYC, Intel Xeon).", "r²SCAN+rVV10 single point of a slab in our DFT code, 7 runs (40 to 112 atoms): 31 to 341 s each on 16 vCPUs (AMD EPYC, Intel Xeon)."]}